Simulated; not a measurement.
{"series": "Pairs of P on a site of N with a defect between the sites in wurtzite GaN, at the charge +1", "what_changes": "the partner", "about": "These values are gathered from the members' own records, and the series may have further members that aren't given here. A pair of members is compared in the methods that have both. The methods disagree on it if two put it in opposite orders, each by more than any stated margin, and it's otherwise too close to tell if one is within that margin. Signs are counted likewise. A percentage is null where the mean size is within the margin. Agreement between methods doesn't show that they're right.", "quantities": [{"quantity": "the relaxation volume with the Fermi level tied to the conduction band's edge, in Å³", "methods_and_checks": ["Plane-wave PAW DFT, from supercells' stresses, with each method on its own lattice. Against measurements, and as a share of their mean size, HSE06 missed the volumes of 12 dopants in Si, Ge, GaAs and diamond by 20% on average, the pressure shifts of 16 levels in Si, Ge, GaAs and InP by 19%, and the traceless dipoles of 6 defects in Si and diamond by 26%, with every clear sign right. Most of those levels' shifts are largely the band's own. No other host was checked, and so no oxide or nitride."], "members": [{"member": "an interstitial F", "HSE06": 28.1, "DD-r²SCAN": 27.5, "r²SCAN": 27.9}, {"member": "an interstitial Ga", "HSE06": 38.9, "DD-r²SCAN": 38.2, "r²SCAN": 38.7}, {"member": "an interstitial H", "HSE06": 26.7, "DD-r²SCAN": 26.2, "r²SCAN": 26.4}, {"member": "an interstitial Li", "HSE06": 25.1, "DD-r²SCAN": 24.8, "r²SCAN": 25.0}, {"member": "an interstitial N", "note": "At the charge 0 the two parts aren't bonded to each other, but lie on opposite sides of one Ga. At the charge -1 the two parts aren't bonded to each other, but lie on opposite sides of one Ga.", "HSE06": 33.7, "DD-r²SCAN": 33.2, "r²SCAN": 33.4}], "agreement": {"margin": 0.7, "all methods": {"on_each_member's_sign": {"agree": 5, "disagree": 0}, "on_each_pair's_order": {"agree": 10, "disagree": 0}}, "DD-r²SCAN against HSE06": {"on_each_member's_sign": {"agree": 5, "disagree": 0}, "on_each_pair's_order": {"agree": 10, "disagree": 0}, "mean_difference": -0.52, "mean_absolute_difference_as_percent_of_the_mean_size": 1.7, "mean_absolute_difference_in_changes_between_members_as_percent_of_their_mean_size": 2.6}, "r²SCAN against HSE06": {"on_each_member's_sign": {"agree": 5, "disagree": 0}, "on_each_pair's_order": {"agree": 10, "disagree": 0}, "mean_difference": -0.22, "mean_absolute_difference_as_percent_of_the_mean_size": 0.7, "mean_absolute_difference_in_changes_between_members_as_percent_of_their_mean_size": 1.4}}}]}